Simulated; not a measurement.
{"material": "amorphous Si₁₇Ge₁₀Se₇₃", "family": "chalcogenide glasses", "design": {"Ge": 10, "As": 0, "Sb": 0, "Si": 17, "Ga": 0, "chalcogens": {"Se": 100}}, "nominal_atomic_percent": {"Si": 17, "Ge": 10, "Se": 73.0}, "method": "One small cell of this glass, which a learned potential quenched from the melt. r²SCAN-D3 in the DFT code relaxed the atoms without spin, in a cell whose volume the potential had set, and HSE06 was run on the result. A gap lies between a cell's highest filled and lowest empty levels at Γ. The gap without tail states leaves about four orbitals per hundred atoms out of each band. The formation energy is from the elements' crystals, with no correction. The quench is many orders of magnitude faster than any real melt's, and the glass has no hydrogen or pores, so a deposited film may be denser or lighter. This composition may crystallise or unmix when it is really melted. In tests r²SCAN-D3 lowered the potential's resting cells by 20 to 75 meV/atom, so the potential's structures are approximate.", "check_against_measurements": "None of these values has been checked against measurements.", "atoms_in_the_cell": {"Ge": 8, "Se": 59, "Si": 14}, "shows_crystalline_order": false, "formation_energy_ev_per_atom": -0.267, "r2scan_gap_ev": 1.7, "r2scan_gap_without_tail_states_ev": 2.149, "hse06_gap_ev": 2.294, "hse06_gap_without_tail_states_ev": 2.8, "relaxation": {"converged": true, "steps": 28, "energy_change_ev": -1.241, "largest_force_left_ev_per_angstrom": 0.033}, "structure_from_the_learned_potential": {"cubic_cell_side_angstrom": 13.978, "positions_angstrom": {"Ge": [[3.095, 10.704, 13.13], [3.689, 3.68, 11.957], [5.232, 5.123, 2.854], [13.011, 3.66, 4.321], [12.051, 1.585, 12.533], [9.663, 12.827, 4.467], [11.334, 10.686, 12.658], [0.131, 3.598, 10.573]], "Se": [[13.854, 4.41, 2.231], [6.181, 13.708, 7.703], [13.977, 5.791, 9.623], [9.79, 2.214, 12.142], [3.595, 11.138, 8.399], [6.991, 11.795, 10.795], [11.913, 5.432, 1.419], [8.206, 11.184, 5.421], [11.769, 10.036, 4.311], [0.231, 8.072, 2.497], [11.281, 8.021, 8.744], [9.443, 2.34, 2.042], [2.524, 3.567, 4.704], [0.865, 11.87, 2.947], [8.298, 8.096, 6.477], [7.727, 8.216, 10.407], [5.557, 6.561, 0.951], [13.313, 3.575, 12.793], [9.048, 0.951, 5.402], [5.42, 8.648, 4.109], [1.776, 7.002, 12.849], [0.711, 10.494, 13.517], [12.299, 0.296, 0.545], [10.27, 5.319, 10.784], [3.658, 6.425, 9.576], [5.558, 9.991, 7.8], [9.023, 11.373, 7.637], [0.642, 4.127, 6.003], [1.87, 0.031, 13.472], [12.747, 2.167, 9.221], [9.344, 12.461, 2.136], [1.316, 9.728, 5.686], [11.864, 12.263, 5.189], [3.017, 5.574, 3.625], [10.799, 4.278, 4.879], [4.445, 9.278, 11.755], [4.078, 12.268, 4.858], [5.25, 2.03, 12.65], [6.777, 5.204, 4.684], [3.971, 10.691, 1.373], [2.35, 2.76, 10.235], [11.907, 7.486, 2.584], [5.053, 5.518, 11.254], [12.59, 1.331, 4.138], [2.685, 4.022, 0.115], [8.561, 7.902, 2.73], [5.637, 2.85, 2.313], [8.902, 0.24, 13.077], [3.109, 0.513, 1.451], [9.054, 10.06, 13.351], [10.561, 11.075, 10.353], [6.24, 10.244, 0.809], [1.075, 9.168, 10.112], [12.2, 7.913, 12.418], [12.844, 0.331, 10.683], [3.411, 12.851, 12.147], [0.807, 13.357, 6.435], [8.391, 5.999, 7.605], [2.647, 0.61, 7.293]], "Si": [[0.027, 9.93, 3.815], [2.779, 7.943, 11.026], [6.406, 8.349, 2.084], [6.925, 11.694, 8.514], [7.272, 7.411, 4.565], [9.39, 6.954, 9.432], [0.37, 8.682, 12.214], [10.469, 2.155, 4.088], [4.159, 12.9, 7.062], [10.074, 0.363, 1.078], [8.641, 10.215, 11.14], [12.048, 6.699, 10.424], [4.171, 2.379, 0.641], [1.834, 11.854, 5.015]]}}, "structure_relaxed_by_dft": {"cubic_cell_side_angstrom": 13.978, "positions_angstrom": {"Ge": [[2.738, 10.687, 12.966], [3.74, 3.727, 11.576], [5.473, 5.276, 2.452], [13.507, 3.787, 4.655], [12.303, 1.53, 12.805], [10.296, 12.429, 5.016], [10.814, 11.387, 13.021], [13.976, 3.516, 10.447]], "Se": [[13.66, 4.535, 2.332], [5.69, 13.872, 7.754], [13.592, 5.506, 9.229], [9.957, 1.897, 12.71], [3.298, 11.128, 8.416], [6.868, 12.025, 10.793], [11.589, 5.352, 1.924], [8.153, 11.455, 5.416], [11.648, 9.27, 4.522], [0.213, 8.023, 2.264], [11.187, 8.058, 8.565], [10.046, 2.073, 2.782], [2.866, 3.553, 4.555], [0.386, 11.699, 3.179], [8.17, 8.321, 6.298], [7.657, 8.551, 10.125], [5.431, 6.904, 0.694], [13.187, 3.738, 12.662], [10.28, 0.517, 6.197], [5.135, 8.697, 4.006], [1.639, 6.911, 12.553], [0.336, 10.438, 13.154], [12.875, 0.406, 0.827], [9.887, 5.407, 10.537], [3.512, 6.549, 9.212], [5.347, 10.149, 7.767], [8.704, 11.607, 7.725], [1.337, 4.516, 6.032], [2.168, 0.174, 13.538], [12.716, 1.789, 9.391], [10.602, 12.178, 2.658], [1.328, 9.412, 5.633], [11.841, 11.025, 6.173], [3.159, 5.322, 2.996], [11.323, 3.99, 5.587], [4.193, 9.349, 11.601], [3.627, 12.411, 4.893], [5.423, 2.135, 12.127], [7.003, 5.428, 4.272], [3.383, 10.647, 1.286], [2.218, 2.777, 10.042], [11.903, 7.814, 1.909], [5.046, 5.491, 10.628], [13.524, 1.412, 4.442], [2.981, 4.09, 13.796], [8.308, 8.547, 2.556], [6.219, 3.147, 1.714], [9.332, 13.89, 13.821], [3.749, 0.645, 1.247], [8.707, 10.17, 13.377], [10.543, 11.289, 10.595], [5.709, 10.68, 0.837], [0.819, 8.993, 9.8], [12.043, 7.648, 12.214], [13.201, 0.206, 11.052], [3.247, 12.795, 11.992], [0.419, 12.788, 6.889], [8.048, 6.221, 7.475], [2.034, 0.484, 7.447]], "Si": [[13.839, 9.589, 3.906], [2.623, 7.941, 10.771], [6.098, 8.712, 1.931], [6.594, 11.904, 8.529], [7.163, 7.702, 4.35], [9.198, 7.146, 9.208], [0.139, 8.52, 11.934], [11.312, 1.876, 4.709], [3.697, 12.964, 7.127], [10.746, 0.24, 1.658], [8.525, 10.429, 11.139], [11.815, 6.577, 10.189], [4.577, 2.518, 0.242], [1.504, 11.661, 5.175]]}}, "run_times": ["a learned potential's quench at 0.5 K/ps in LAMMPS, 4 melts to a run, 4 runs (400 atoms): 4,267 to 4,339 s each on 4 vCPUs (AMD EPYC).", "a learned potential's quench of 6 small cells in LAMMPS (81 atoms): 196 s on 4 vCPUs (AMD EPYC).", "r²SCAN-D3 relaxation, 6 runs (78 to 81 atoms): 252 to 1,234 s each on 16 vCPUs (AMD EPYC, Intel Xeon).", "r²SCAN-D3 single point, 6 runs (78 to 81 atoms): 9 to 31 s each on 16 vCPUs (AMD EPYC, Intel Xeon).", "HSE06 single point, 6 runs (78 to 81 atoms): 28 to 78 s each on 16 vCPUs (AMD EPYC, Intel Xeon)."]}